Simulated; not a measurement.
{"series": "Adsorption of SiCl4 on metals with adsorbed O, beyond DFT", "what_changes": "the metal, with its usual cover of O", "about": "These values are gathered from the members' own records, and the series may have further members that aren't given here. A pair of members is compared in the methods that have both. The methods disagree on it if two put it in opposite orders, each by more than any stated margin, and it's otherwise too close to tell if one is within that margin. Signs are counted likewise. A percentage is null where the mean size is within the margin. Agreement between methods doesn't show that they're right.", "quantities": [{"quantity": "adsorption energy, in eV", "methods_and_checks": ["Plane-wave PAW DFT, with one adsorbate in a periodic slab's cell. A learned potential proposed the poses, r²SCAN+rVV10 relaxed the best, and the other functionals took its lowest structure, which they relaxed again on metals and left as it was elsewhere, so another form may be lower in them. Each value is for the lowest structure found in which the adsorbate stays whole, counted from the clean slab and the free adsorbate, and is negative for binding. A member that reacted in every start, or in effect in its lowest structure, is missing. Reactions weren't searched for and no barrier was calculated, so a member with no remark on a lower product may be only metastable too. Members can also differ in their cell, as each one's coverage shows, and unlike surfaces in their slab's thickness and in how fully they're ended. The methods beyond DFT are single points on r²SCAN+rVV10's structures. The RPA takes the whole slab and PBEsol's orbitals, and rSE adds renormalised single excitations. A CCSD(T)-corrected value is RPA+rSE's on the slab, or failing that r²SCAN+rVV10's, plus CCSD(T)'s difference from it on a capped cluster."], "members": [{"member": "Mo(110), with half a layer of O in threefold hollows (2×1)", "note": "0.9 per nm²; no bond to the surface; the search also met a lower product of a reaction, at -2.07 eV in r²SCAN+rVV10; in r²SCAN+rVV10 its class is unchecked against measurements; in RPA its class is unchecked against measurements", "RPA": -0.41, "r²SCAN+rVV10": -0.55, "rev-vdW-DF2": -0.44, "vdW-DF2": -0.43}, {"member": "Ru(0001), with a quarter layer of O in hcp hollows (2×2)", "note": "1.0 per nm²; Cl bonded to the surface's Ru at 2.61 Å; the search also met a lower product of a reaction, at -2.98 eV in r²SCAN+rVV10; in r²SCAN+rVV10 its class is unchecked against measurements; in RPA its class is unchecked against measurements", "RPA": -0.55, "r²SCAN+rVV10": -0.79, "rev-vdW-DF2": -0.62, "vdW-DF2": -0.48}, {"member": "W(110), with half a layer of O in threefold hollows (2×1)", "note": "0.9 per nm²; no bond to the surface; the search also met a lower product of a reaction, at -1.70 eV in r²SCAN+rVV10; in r²SCAN+rVV10 its class is unchecked against measurements; in RPA its class is unchecked against measurements", "RPA": -0.4, "r²SCAN+rVV10": -0.52, "rev-vdW-DF2": -0.42, "vdW-DF2": -0.41}], "agreement": {"margin": 0.05, "all methods": {"on_each_member's_sign": {"agree": 3, "disagree": 0}, "on_each_pair's_order": {"agree": 1, "disagree": 0, "too_close_to_tell": 2}}, "r²SCAN+rVV10 against RPA": {"on_each_member's_sign": {"agree": 3, "disagree": 0}, "on_each_pair's_order": {"agree": 2, "disagree": 0, "too_close_to_tell": 1}, "mean_difference": -0.167, "mean_absolute_difference_as_percent_of_the_mean_size": 36.8, "mean_absolute_difference_in_changes_between_members_as_percent_of_their_mean_size": 80.0}, "rev-vdW-DF2 against RPA": {"on_each_member's_sign": {"agree": 3, "disagree": 0}, "on_each_pair's_order": {"agree": 2, "disagree": 0, "too_close_to_tell": 1}, "mean_difference": -0.04, "mean_absolute_difference_as_percent_of_the_mean_size": 8.8, "mean_absolute_difference_in_changes_between_members_as_percent_of_their_mean_size": 33.3}, "vdW-DF2 against RPA": {"on_each_member's_sign": {"agree": 3, "disagree": 0}, "on_each_pair's_order": {"agree": 1, "disagree": 0, "too_close_to_tell": 2}, "mean_difference": 0.0133, "mean_absolute_difference_as_percent_of_the_mean_size": 7.4, "mean_absolute_difference_in_changes_between_members_as_percent_of_their_mean_size": 60.0}}}]}